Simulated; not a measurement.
{"formula": "Y12Al7Ge", "space_group": "I4/mcm", "property": "Bader charges", "method": {"name": "r²SCAN, with Bader's analysis of the density", "program": "our DFT code", "known_error": "In our tests on over 100 crystals, our DFT code's and VASP's mean charges of an element differed by 0.01 e in the median, and by about 0.3 e at most, in perchlorates, where our DFT code's match a calculation with all the electrons."}, "notes": ["Sites are numbered by element in the order of the structure's list, and are given only where an element's atoms differ by 0.05 e or more.", "A Bader charge is not an oxidation state: in a salt it's usually smaller, and in an alloy it also counts how the atoms share the space.", "Our own script averages the atoms' charges, and gives any maximum of the density on a bond between two like atoms of a non-metal or metalloid to those atoms.", "Electrons between the atoms, as in an electride, count as an atom's unless the density has a maximum there."], "caution": "The crystal's structure or ground state is in some doubt; see the notes after the results.", "structure": {"cell": {"a": 11.744, "c": 15.236}, "sites": [["Y", "8g", 0, 0.5, 0.1478], ["Y", "8h", 0.1702, 0.6702, 0], ["Y", "32m", 0.0646, 0.201, 0.1365], ["Al", "4c", 0, 0, 0], ["Al", "8h", 0.3819, 0.8819, 0], ["Al", "16l", 0.179, 0.679, 0.2028], ["Ge", "4a", 0, 0, 0.25]], "relaxed_in": "r²SCAN", "starting_structure": "a guess, made by putting other elements into another crystal's structure, and relaxing or resizing it with learned potentials"}, "values": {"mean_charges_e": {"Y": 1.4, "Al": -2.1, "Ge": -2.13}, "charges_of_unlike_sites_e": {"Y1": 1.27, "Y2": 1.43, "Y3": 1.43, "Al1": -2.18, "Al2": -2.4, "Al3": -1.94}, "mean_basin_volumes_Å3": {"Y": 19.1, "Al": 37.6, "Ge": 33.0}}, "ground_state": {"method": "r²SCAN", "program": "our DFT code", "energy_above_hull_meV_per_atom": 0, "magnetic_order": "ferromagnetic", "kind_of_order_is_decided_in_this_method": false}, "notes_on_the_results": {"notes": ["The remaining notes are on the crystal's structure and ground state.", "The magnetic order is undecided, since a rougher run with opposed spins, which are slight within the atomic spheres, ended near or below parallel spins and wasn't followed up. DFT often gives a metal weak moments that the real one lacks, so this one's may not be real."]}, "run_times": {"this_property": ["Our DFT code, r²SCAN single point with Bader charges (40 atoms, 5×5×5 k-mesh, spin-polarised): 3.3 min on 16 vCPUs (Intel Xeon)."]}}